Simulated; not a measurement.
{"subject": "Segregation of N to the Σ13 (510)[001] symmetric tilt boundary of Mo (bcc)", "series": ["Guests at the Σ13 (510)[001] symmetric tilt boundary of Mo (bcc), in which the guest changes", "N at the grain boundaries of Mo (bcc), in which the boundary changes", "N at the Σ13 (510)[001] symmetric tilt boundary of bcc metals, in which the host changes"], "method": "Plane-wave PAW r²SCAN, at a cutoff of 510 eV, with no spin–orbit coupling, zero-point energy or entropy. The periodic cell has 126 sites and one guest for every 0.76 nm² of the boundary, 9.3 Å from its images. Its size is fixed, and its second boundary, whose atoms are held, is 13.2 Å away. The learned potential PET-MAD proposed forms at the boundary from 62 starts. r²SCAN relaxed 8 of those forms, mostly the likeliest to be lowest. The perfect crystal, in a cell of 128 sites, was searched likewise. The starts had the guest both on sites and in holes, and an atom that it replaces goes to the perfect crystal. A guest beside a vacancy wasn't tried, and a large one may lie lower there. Relaxations ran to 0.015 eV/Å, looser than the program's default, on 6 k-points with a Gaussian smearing of 0.25 eV. Each energy is a single point on 30 k-points, at a smearing of 0.15 eV, with a search for lower electronic states, extrapolated to no smearing. In those the program solves a few k-points and interpolates to the rest, which isn't its default, and the search's trials take a coarser mesh. The other cells' meshes are about as dense. The other methods are such single points on r²SCAN's lowest structures, scaled to their own volume of Mo: PBEsol (480 eV, lengths × 0.9932) and RPBE (480 eV, lengths × 1.008). Neighbours are an element's atoms up to 1.25 times as far as its nearest. A segregation energy is a form's energy less that of the guest's lowest form in the perfect crystal, so a negative one means that the boundary binds it. Whether the guest would dissolve or precipitate isn't tested.", "known_errors": "In our tests on 14 cases in metals, twice the area moved the lowest segregation energy by 0.04 eV on average (6% of the mean size, and at most 0.20 eV), and the change in the work of separation by 0.05 eV on average (5% of the mean size, and at most 0.39 eV). Harder searches on other potentials found a form over 0.05 eV lower, in the bulk or at the boundary, in none of 40 random cases, and on the faces in 1 of 40.", "lab_check": "This sort missed its lab check, of segregation energies in metals. Differences between guests' enthalpies in one metal were off by 0.43 eV, or 139% of their measured size. The median of three of our higher-energy boundaries stood for a polycrystal. Ours is the lowest site's energy at 0 K, while a measurement is made hot, and averages over many sites.", "clean_boundary": {"method": "r²SCAN", "crystal": "bcc", "sigma": 13, "disorientation_deg": 22.62, "energy_J_m2": 1.951, "excess_volume_A": 0.21, "work_of_separation_J_m2": 4.9, "roomiest_hole_radius_A": 2.31, "roomiest_hole_radius_in_the_bulk_A": 1.76, "repeat_in_coincidence_cells": 1, "found_by": "A search of 3,068 trials on interatomic potentials, ranked by the learned PET-MAD, varied the grains' slide, the boundary's number of atoms and its repeat, at the crystal's composition. r²SCAN relaxed the lowest candidates, and this is the lowest of those that ended soundly, or the simplest that ties with it."}, "in_the_perfect_crystal": [{"form": "interstitial", "r²SCAN": {"nearest_site_of_the_clean_cell_A": 1.58, "guest_to_neighbours_A": {"Mo": [1.93, 1.93, 2.19, 2.19, 2.19, 2.19]}, "guest_Voronoi_volume_A3": 9.2, "largest_move_of_the_host_A": 0.35, "guest_Bader_charge_e": -1.54}}, {"form": "in place of Mo", "r²SCAN": {"site_without_the_guest": {"neighbours": "14 Mo at a mean 2.91 Å", "Voronoi_volume_A3": 15.6}, "guest_off_that_site_A": 1.37, "guest_to_neighbours_A": {"Mo": [2.03, 2.12, 2.12, 2.12, 2.12]}, "guest_Voronoi_volume_A3": 12.8, "largest_move_of_the_host_A": 0.25, "guest_Bader_charge_e": -1.41, "above_the_lowest_eV": 1.05}}], "at_the_boundary": [{"form": "interstitial, 1.6 Å from the plane", "such_places_per_nm2": 7.9, "r²SCAN": {"nearest_site_of_the_clean_cell_A": 1.67, "guest_to_neighbours_A": {"Mo": [2.04, 2.08, 2.14, 2.15, 2.16, 2.16]}, "guest_Voronoi_volume_A3": 9.7, "largest_move_of_the_host_A": 0.37, "guest_Bader_charge_e": -1.56, "segregation_energy_eV": -1.93}}, {"form": "interstitial, on the plane", "such_places_per_nm2": 3.95, "r²SCAN": {"nearest_site_of_the_clean_cell_A": 2.22, "guest_to_neighbours_A": {"Mo": [2.13, 2.14, 2.29, 2.29, 2.48, 2.49, 2.49, 2.5]}, "guest_Voronoi_volume_A3": 10.7, "largest_move_of_the_host_A": 0.1, "guest_Bader_charge_e": -1.48, "segregation_energy_eV": -1.9}}, {"form": "interstitial, 0.7 Å from the plane", "such_places_per_nm2": 7.9, "r²SCAN": {"nearest_site_of_the_clean_cell_A": 1.57, "guest_to_neighbours_A": {"Mo": [1.92, 1.97, 2.11, 2.11, 2.3]}, "guest_Voronoi_volume_A3": 11.8, "largest_move_of_the_host_A": 0.4, "guest_Bader_charge_e": -1.44, "segregation_energy_eV": -1.88}}, {"form": "interstitial, 0.5 Å from the plane", "such_places_per_nm2": 7.9, "r²SCAN": {"nearest_site_of_the_clean_cell_A": 1.66, "guest_to_neighbours_A": {"Mo": [1.97, 1.97, 2.02, 2.06]}, "guest_Voronoi_volume_A3": 11.8, "largest_move_of_the_host_A": 0.35, "guest_Bader_charge_e": -1.41, "segregation_energy_eV": -1.59}}, {"form": "interstitial, 3.6 Å from the plane", "such_places_per_nm2": 7.9, "r²SCAN": {"nearest_site_of_the_clean_cell_A": 1.41, "guest_to_neighbours_A": {"Mo": [2.01, 2.02, 2.17, 2.17, 2.18, 2.18]}, "guest_Voronoi_volume_A3": 9.7, "largest_move_of_the_host_A": 0.61, "guest_Bader_charge_e": -1.53, "segregation_energy_eV": -1.19}}, {"form": "interstitial, on the plane", "such_places_per_nm2": 3.95, "r²SCAN": {"nearest_site_of_the_clean_cell_A": 1.69, "guest_to_neighbours_A": {"Mo": [2.0, 2.0, 2.05, 2.05, 2.37, 2.38]}, "guest_Voronoi_volume_A3": 9.8, "largest_move_of_the_host_A": 0.31, "guest_Bader_charge_e": -1.5, "segregation_energy_eV": -1.14}}], "lowest_form": {"segregation_energy_eV": {"r²SCAN": -1.93, "PBEsol": -1.93, "RPBE": -1.79}, "agreement": "The methods agree on the sign. In r²SCAN, PBEsol and RPBE the boundary binds the guest. They span 0.14 eV, or 7% of the largest."}, "cohesion": {"method": "The cell is parted at the weakest cut that was found for the clean boundary (others may be as weak) by 13 Å of vacuum, with a dipole correction, and relaxed. The change in the work of separation is the guest's energy on the faces less that in its lowest form at the boundary (Rice and Wang's measure), so a positive one strengthens it and a negative one embrittles it. This is ideal brittle parting, with no plasticity, and it matters only as far as the guest gathers there. r²SCAN relaxed 3 of the potential's forms on the faces.", "lab_check": "This sort passed its lab check, of the sign of a guest's effect on cohesion in metals. Most of those measurements are loose, and the size of the change is unchecked.", "with_the_guest_in_its_lowest_form_on_or_just_under_either_face": {"form": "added, 0.3 Å beneath the outermost plane of a face", "r²SCAN": {"guest_to_neighbours_A": {"Mo": [2.11, 2.11, 2.14, 2.22, 2.22]}, "largest_move_of_the_host_A": 0.3, "guest_Bader_charge_e": -1.45, "change_in_work_function_eV": 0.01, "segregation_energy_eV": -2.98}, "change_in_work_of_separation_eV_per_guest": {"r²SCAN": -1.04, "PBEsol": -0.93, "RPBE": -0.98}, "at_this_coverage": {"r²SCAN": {"J_m2": -0.22, "percent_of_the_clean_work": -4.5}}, "agreement": "The methods agree on the sign. In r²SCAN, PBEsol and RPBE it lowers the work of separation of the boundary. They span 0.11 eV, or 11% of the largest."}, "with_the_guest_left_where_that_cut_finds_it": "the same form"}, "structure": {"about": "The lowest form at the boundary, relaxed in r²SCAN, in Å, from the guest outwards. The boundary is normal to z.", "cell": [[4.726, 8.033, 0.0], [-4.726, 8.033, 0.0], [0.0, 0.0, 26.383]], "atoms": "N 0.00 0.00 0.00; Mo -0.01 0.31 -2.02; Mo 0.00 -0.41 2.04; Mo -1.53 1.40 0.55; Mo 1.54 1.40 0.55; Mo 1.54 -1.51 -0.04; Mo -1.55 -1.51 -0.04; Mo 0.01 3.34 -0.40; Mo 0.00 -2.93 -1.68; Mo 3.18 0.30 -1.70; Mo -3.19 0.30 -1.70; Mo 3.15 -0.37 1.83; Mo -3.16 -0.36 1.83; Mo 0.00 -3.45 1.32; Mo 0.00 2.69 2.54; Mo 1.57 -1.53 -3.29; Mo -1.58 -1.53 -3.29; Mo 1.58 0.87 3.72; Mo -1.59 0.87 3.72; Mo 1.58 -2.23 3.12; Mo -1.59 -2.23 3.12; Mo -0.02 3.32 -2.94; Mo 1.57 1.47 -3.92; Mo -1.59 1.47 -3.92; Mo -1.57 4.59 1.32; Mo 1.58 4.59 1.32; Mo -1.59 -4.76 -0.40; Mo 1.60 -4.76 -0.40; Mo 0.00 -1.00 5.01; Mo -0.01 -0.34 -5.17; Mo 1.58 5.16 -1.66; Mo -1.59 5.16 -1.66; Mo 1.55 -4.73 -2.93; Mo -0.01 -3.41 -4.66; Mo -1.58 -4.73 -2.93; Mo 0.00 2.11 5.57; Mo 0.00 -4.07 4.35; Mo 3.15 -0.99 4.96; Mo -3.16 -0.99 4.96; Mo 3.14 -0.33 -5.14; Mo -3.16 -0.33 -5.14; Mo 1.57 3.96 4.34; Mo -1.57 3.96 4.34; Mo 1.58 -5.33 2.52; Mo -1.58 -5.33 2.52; Mo -0.01 2.73 -5.85; Mo 0.00 6.49 -0.04; Mo 0.00 5.82 3.09; Mo 0.00 -6.60 0.54; Mo 3.15 2.11 5.56; Mo -3.16 2.11 5.56; Mo 1.57 4.62 -4.65; Mo -1.59 4.62 -4.65; Mo 1.57 -2.18 -6.42; Mo -1.59 -2.18 -6.42; Mo 1.58 0.24 6.81; Mo -1.58 0.24 6.81; Mo 1.57 -2.84 6.23; Mo -1.58 -2.84 6.22; Mo 1.57 0.89 -7.02; Mo -1.59 0.89 -7.02; Mo -0.01 6.50 -3.28; Mo -0.01 -6.57 -3.89; Mo 1.57 -5.30 -5.85; Mo -1.58 -5.30 -5.85; Mo 0.00 -7.16 3.69; Mo 0.00 5.20 6.22; Mo 1.57 3.37 7.38; Mo -1.58 3.37 7.38; Mo 0.00 -1.61 8.11; Mo -0.01 -0.97 -8.28; Mo -0.01 -4.05 -7.66; Mo -0.01 5.85 -6.42; Mo 0.00 1.48 8.57; Mo 0.00 -4.67 7.38; Mo 1.57 3.99 -7.66; Mo -1.58 3.99 -7.66; Mo 3.15 -1.60 8.09; Mo -3.16 -1.60 8.09; Mo 3.14 -0.96 -8.27; Mo -3.16 -0.96 -8.27; Mo -0.01 2.12 -8.87; Mo 3.15 1.48 8.57; Mo -3.16 1.48 8.57; Mo 3.14 2.12 -8.87; Mo -3.16 2.12 -8.87; Mo -0.01 -7.14 -7.01; Mo 1.57 -0.40 9.93; Mo 1.57 -2.82 -9.53; Mo -1.58 -0.40 9.93; Mo -1.58 -2.82 -9.53; Mo 1.57 -3.38 9.36; Mo -1.58 -3.38 9.36; Mo 1.57 0.26 -10.12; Mo -1.58 0.26 -10.12; Mo 0.00 -7.79 6.81; Mo 0.00 4.66 9.35; Mo 1.57 2.80 10.27; Mo -1.58 2.80 10.27; Mo -0.01 5.22 -9.53; Mo 1.57 3.38 -10.69; Mo -1.58 3.38 -10.69; Mo -0.01 -1.59 -11.40; Mo -0.01 -5.23 10.27; Mo -0.01 0.96 11.54; Mo -0.01 -4.65 -10.69; Mo -0.01 -2.18 11.54; Mo 3.15 -1.59 -11.40; Mo -3.16 -1.59 -11.40; Mo -0.01 1.49 -11.88; Mo 3.15 0.96 11.54; Mo -3.16 0.96 11.54; Mo 3.15 -2.18 11.54; Mo -3.16 -2.18 11.54; Mo 3.15 1.49 -11.88; Mo -3.16 1.49 -11.88; Mo -0.01 7.64 9.93; Mo -0.01 -7.78 -10.12; Mo 1.57 -3.37 -12.66; Mo -1.58 -3.37 -12.66; Mo 1.57 2.80 12.81; Mo -1.58 2.80 12.81; Mo 1.57 -0.40 13.14; Mo -1.58 -0.40 13.14; Mo -0.01 4.66 -12.66; Mo -0.01 -5.23 12.81; Mo -0.01 7.64 13.14"}, "run_times": ["relaxations with the learned potential PET-MAD, which propose the guest's sites, 3 runs (126 to 128 atoms): 62 to 238 s each on 16 vCPUs (AMD EPYC).", "r²SCAN relaxation, 14 runs (126 to 129 atoms): 151 to 1,017 s each on 8 vCPUs (AMD EPYC, Intel Xeon).", "r²SCAN single point, with a search for lower electronic states, in the DFT code, 13 runs (126 to 129 atoms): 35 to 84 s each on one H200.", "PBEsol stresses of the perfect crystal, for its lattice, in the DFT code (1 atoms): 5 s on 16 vCPUs (AMD EPYC).", "PBEsol single point, with a search for lower electronic states, in the DFT code, 2 runs (128 to 129 atoms): 269 to 284 s each on 16 vCPUs (AMD EPYC).", "RPBE stresses of the perfect crystal, for its lattice, in the DFT code (1 atoms): 4 s on 16 vCPUs (AMD EPYC).", "RPBE single point, with a search for lower electronic states, in the DFT code, 2 runs (128 to 129 atoms): 164 to 181 s each on 16 vCPUs (AMD EPYC).", "PBEsol single point, with a search for lower electronic states, in the DFT code, 4 runs (126 to 127 atoms): 25 to 35 s each on one H200.", "RPBE single point, with a search for lower electronic states, in the DFT code, 4 runs (126 to 127 atoms): 25 to 40 s each on one H200.", "r²SCAN relaxation, 5 runs (126 to 127 atoms): 15 to 26 s each on one H200."]}